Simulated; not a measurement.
{"material": "amorphous Sb₂₃Ge₁₃Se₆₄", "family": "chalcogenide glasses", "design": {"Ge": 13, "As": 0, "Sb": 23, "Si": 0, "Ga": 0, "chalcogens": {"Se": 100}}, "nominal_atomic_percent": {"Sb": 23, "Ge": 13, "Se": 64.0}, "method": "One small cell of this glass, which a learned potential quenched from the melt. r²SCAN-D3 in the DFT code relaxed the atoms without spin, in a cell whose volume the potential had set, and HSE06 was run on the result. A gap lies between a cell's highest filled and lowest empty levels at Γ. The gap without tail states leaves about four orbitals per hundred atoms out of each band. The formation energy is from the elements' crystals, with no correction. The quench is many orders of magnitude faster than any real melt's, and the glass has no hydrogen or pores, so a deposited film may be denser or lighter. This composition may crystallise or unmix when it is really melted. In tests r²SCAN-D3 lowered the potential's resting cells by 20 to 75 meV/atom, so the potential's structures are approximate.", "check_against_measurements": "None of these values has been checked against measurements.", "atoms_in_the_cell": {"Ge": 11, "Sb": 18, "Se": 51}, "shows_crystalline_order": false, "formation_energy_ev_per_atom": -0.193, "relaxation": {"converged": true, "steps": 14, "energy_change_ev": -1.3, "largest_force_left_ev_per_angstrom": 0.056}, "structure_from_the_learned_potential": {"cubic_cell_side_angstrom": 13.544, "positions_angstrom": {"Ge": [[1.312, 8.018, 7.926], [4.213, 5.993, 8.37], [9.746, 9.56, 10.305], [12.527, 4.59, 12.904], [0.619, 1.146, 5.939], [3.974, 0.669, 12.991], [10.689, 8.628, 4.205], [13.472, 7.328, 4.599], [6.993, 4.573, 13.048], [5.184, 3.434, 1.827], [12.908, 8.001, 11.216]], "Sb": [[4.393, 13.044, 4.583], [8.485, 11.644, 7.424], [7.403, 6.637, 10.207], [4.938, 11.15, 11.928], [0.899, 1.67, 9.164], [1.264, 8.858, 1.679], [8.226, 6.611, 6.52], [9.842, 3.825, 10.751], [1.348, 11.178, 10.007], [8.37, 1.616, 8.12], [0.029, 0.324, 2.702], [6.43, 10.187, 5.564], [4.101, 3.273, 5.749], [10.029, 11.865, 2.972], [2.222, 4.446, 11.24], [8.932, 3.607, 4.721], [10.507, 12.223, 12.918], [4.738, 8.486, 1.666]], "Se": [[12.48, 6.941, 13.342], [5.833, 4.599, 7.32], [9.518, 0.2, 6.263], [4.827, 6.755, 10.543], [8.127, 5.989, 4.026], [13.164, 4.155, 10.661], [9.113, 9.375, 2.662], [1.738, 6.779, 3.23], [3.899, 1.427, 1.721], [6.1, 13.438, 12.365], [7.467, 9.237, 9.677], [10.524, 11.459, 9.181], [3.277, 1.982, 11.091], [0.323, 1.416, 0.158], [10.276, 1.419, 9.924], [13.214, 12.709, 5.146], [13.478, 6.424, 6.795], [12.855, 9.636, 4.44], [6.232, 10.124, 0.367], [0.638, 3.631, 0.807], [6.557, 11.908, 3.666], [7.029, 13.111, 8.965], [13.263, 10.25, 11.836], [12.729, 2.43, 7.285], [1.525, 7.51, 10.285], [2.938, 8.089, 13.369], [2.401, 0.446, 7.382], [7.508, 3.18, 1.399], [10.476, 3.445, 13.234], [9.967, 8.603, 6.454], [11.086, 7.618, 9.735], [3.163, 10.195, 2.861], [3.533, 7.839, 7.024], [5.904, 1.461, 5.434], [8.649, 12.862, 1.028], [2.769, 12.145, 13.015], [8.053, 6.672, 12.755], [0.42, 10.203, 7.75], [12.109, 11.537, 1.374], [1.255, 2.314, 4.01], [4.683, 4.896, 0.014], [7.232, 3.363, 11.016], [2.404, 4.469, 8.628], [11.254, 3.533, 3.5], [13.227, 13.171, 10.156], [4.564, 4.778, 3.678], [11.509, 6.519, 3.553], [9.875, 4.628, 6.949], [9.69, 9.761, 12.657], [11.137, 1.271, 2.832], [4.465, 11.437, 6.636]]}}, "structure_relaxed_by_dft": {"cubic_cell_side_angstrom": 13.544, "positions_angstrom": {"Ge": [[1.307, 7.931, 7.726], [4.203, 5.776, 8.36], [9.724, 9.551, 10.243], [12.58, 4.575, 12.88], [0.63, 1.038, 5.988], [4.025, 0.874, 12.944], [10.7, 8.526, 4.069], [13.458, 7.198, 4.363], [6.915, 4.732, 13.18], [5.161, 3.48, 1.947], [12.824, 7.956, 11.102]], "Sb": [[4.27, 12.799, 4.954], [8.493, 11.687, 7.407], [7.45, 6.563, 10.192], [4.781, 11.2, 12.055], [0.995, 1.529, 9.28], [1.058, 8.963, 1.542], [8.261, 6.604, 6.414], [9.789, 3.77, 10.853], [1.324, 11.008, 9.904], [8.235, 1.521, 8.312], [0.341, 0.349, 2.652], [6.524, 9.992, 5.733], [4.065, 3.1, 5.868], [10.197, 12.117, 3.018], [2.232, 4.61, 11.369], [8.91, 3.468, 4.718], [10.486, 12.311, 12.884], [4.518, 8.99, 1.848]], "Se": [[12.63, 6.961, 13.246], [5.866, 4.406, 7.41], [9.564, 0.277, 6.41], [4.864, 6.741, 10.433], [8.111, 5.875, 3.958], [13.188, 4.147, 10.649], [9.167, 9.602, 2.665], [1.735, 6.817, 2.939], [4.066, 1.399, 1.734], [6.031, 13.519, 12.029], [7.474, 9.15, 9.582], [10.548, 11.355, 8.954], [3.636, 2.409, 11.163], [0.622, 1.517, 13.539], [10.08, 1.316, 10.144], [13.264, 12.659, 5.105], [13.51, 6.331, 6.578], [12.891, 9.53, 4.265], [6.046, 10.676, 0.673], [0.842, 3.742, 0.655], [6.417, 11.669, 3.845], [6.916, 12.909, 8.988], [13.031, 10.245, 11.625], [12.846, 2.308, 7.454], [1.435, 7.548, 10.115], [3.006, 8.48, 13.346], [2.506, 0.434, 7.384], [7.54, 3.35, 1.481], [10.527, 3.488, 13.326], [10.017, 8.551, 6.338], [10.931, 7.507, 9.739], [2.671, 10.563, 2.843], [3.575, 7.604, 6.96], [5.852, 1.308, 5.331], [8.7, 12.99, 1.096], [2.661, 12.488, 12.923], [7.927, 6.821, 12.757], [0.475, 10.124, 7.559], [12.127, 11.655, 1.302], [1.415, 2.315, 4.147], [4.658, 5.08, 0.257], [7.156, 3.451, 11.187], [2.326, 4.411, 8.705], [11.441, 3.058, 4.208], [13.195, 12.97, 9.959], [4.484, 4.682, 3.822], [11.431, 6.36, 3.44], [9.801, 4.528, 6.917], [9.597, 9.87, 12.582], [11.428, 1.404, 2.5], [4.568, 11.102, 6.919]]}}, "run_times": ["a learned potential's quench at 0.5 K/ps in LAMMPS, 4 melts to a run, 4 runs (400 atoms): 7,168 to 7,198 s each on 4 vCPUs (AMD EPYC).", "a learned potential's quench of 6 small cells in LAMMPS (78 atoms): 289 s on 4 vCPUs (AMD EPYC).", "r²SCAN-D3 relaxation, 6 runs (78 to 80 atoms): 125 to 429 s each on 16 vCPUs (AMD EPYC, Intel Xeon).", "r²SCAN-D3 single point, 6 runs (78 to 80 atoms): 16 to 20 s each on 16 vCPUs (AMD EPYC, Intel Xeon).", "HSE06 single point, 6 runs (78 to 80 atoms): 28 to 48 s each on 16 vCPUs (AMD EPYC)."]}